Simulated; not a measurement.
{"material": "Pm-3m YMg(110) on Pnma YF₃(010)", "family": "metals on semiconductors and insulators", "design": {"substrate": "YF3", "film": "YMg", "fit": 1}, "method": "One abrupt interface between two stoichiometric slabs in vacuum, at 0 K, with the film strained to the substrate. Indices are on the axes of each space group's standard setting. Each crystal was relaxed beforehand in r²SCAN+rVV10 in VASP. The learned potential PET-MAD ranked its faces and endings, and with D3 chose the arrangement, and but for magnetic metals and some other magnets set the film's thinning and inner displacements and each slab's far face, which DFT holds as they are. r²SCAN+rVV10 in our DFT code (PAW, 480 eV, dipole correction) relaxed up to 6 Å on each side of the interface, and the same atoms of each slab alone, for up to three pairs of endings. The values are those of the pair with the highest work of separation less the cost of its two cuts, which is the potential's less what the bare slabs gain in DFT. Band edges are those of the unstrained bulk crystals in HSE06, plus any spin–orbit shift from r²SCAN in VASP, lined up by the atoms' potentials in each slab's middle, and followed to the interface along any field there.", "check_against_measurements": {"summary": "The barriers were compared with published measurements on 249 pairs, whatever face was measured and with a pair's two barriers related by its measured gap, and were 0.45 eV off for electrons and 0.53 for holes (root mean square), with the largest misses on wide gaps. Their differences between two substrates under one metal beat predicting none, though for electrons only narrowly without the gaps of over 5 eV, but those between two metals on one substrate didn't: they were 0.44 eV off against 0.38, though 70% of those measured at 0.2 eV or more had the right sign. The works were compared with those of 62 pairs, mostly from liquid drops on ceramics or glass and then raised by 28% (the median by which the solid metals' calculated surface energies exceed their liquids' measured surface tensions), and were 0.76 J/m² too high on average, most of all on nitrides, SiC and diamond, and their differences were worse than predicting none (1.04 against 0.54 J/m²). The dipole is unchecked. Where two metals' barriers were calculated to differ by 0.65 eV or more, the measured difference was typically a third of that, so a ranking of metals is the calculation's, and may not hold in real contacts. The 25 electron barriers that were calculated at 0.6 eV or less, with 1.5 eV or more for holes, were 0.5 eV too low on average. About a fifth of the library was added after this comparison: most of its magnets, ordered alloys and semimetals, every crystal of over 24 atoms, and those with Pr, Nd or a noble gas. Eleven electron barriers with those metals, seven of them Cr's, were then 0.77 eV off, or 0.43 without Cr on BN, which was 2.2 eV too low. Three more were stopped unfinished.", "properties": {"electron barrier": {"bar": "missed, with an error in a change of substrate of 0.63 eV, against a bar of 0.40 and 1.31 for predicting no change", "least_change_taken_as_resolved": "0.65 eV"}, "hole barrier": {"bar": "missed, with an error in a change of substrate of 0.80 eV, against a bar of 0.40 and 1.71 for predicting no change", "least_change_taken_as_resolved": "0.8 eV"}}, "failed": {"a barrier's change between two metals on one substrate": "an error of 0.44 eV, against a bar of 0.40 and 0.38 for predicting no change", "work of separation": "an error in a change of 1.04 J/m², against a bar of 0.45 and 0.54 for predicting no change"}}, "known_limit": "Against measurements of liquid metals on crystals with a gap, this method's works of separation did worse than predicting no change. They are those of ideal, clean faces, and can be many times the measured ones, above all on diamond, SiC and nitrides.", "warnings": ["Nothing tests how far the two crystals would react in time, or whether this interface could be grown. Other faces, endings or oxygen contents can give very different values."], "substrate": {"formula": "YF3", "space_group": "Pnma", "lattice_lengths_A": [6.37, 6.835, 4.34], "face": "(010)", "cells_in_the_ending": 1, "outer_planes_before_relaxing": "F₂, Y₂F₂ at 1.3 Å, F₂ at 2.6 Å", "on_the_relaxed_bare_face": "each element's outermost atom lies at a depth of 0.0 Å for F and 1.3 Å for Y", "hse06_gap_eV": 10.31, "r2scan_rvv10_gap_without_spin_orbit_coupling_eV": 8.72, "spin_orbit_coupling_included": true, "bare_ionisation_energy_eV": 10.79, "bare_electron_affinity_eV": 0.48}, "film": {"formula": "YMg", "space_group": "Pm-3m", "lattice_lengths_A": [3.802, 3.802, 3.802], "face": "(110)", "cells_in_the_ending": 1, "outer_planes_before_relaxing": "YMg, YMg at 2.7 Å", "on_the_relaxed_bare_face": "each element's outermost atom lies at a depth of 0.0 Å for Mg and 0.2 Å for Y", "note": "The lattice lengths are the unstrained crystal's, and the bare levels the strained film's.", "bare_work_function_eV": 3.73}, "fit": "4 cells of YMg(110) on 3 of YF₃(010), with [001] along [101], in 82.9 Å² and 184 atoms; the film is strained by +2.6% and −1.2% in the plane and −0.4% along its normal", "values": {"electron_barrier_eV": 2.64, "hole_barrier_eV": 7.67, "work_of_separation_J_per_m2": 0.69, "shortest_distance_across_A": 2.04, "interface_dipole_eV": 0.61}, "standard_errors": {}, "definitions": {"electron_barrier_eV": "The substrate's conduction edge less the Fermi level.", "hole_barrier_eV": "The Fermi level less the substrate's valence edge.", "work_of_separation_J_per_m2": "The energy to part the interface into two relaxed slabs, with the film still strained.", "shortest_distance_across_A": "The shortest distance between an atom of the substrate and one of the film.", "interface_dipole_eV": "How far joining raises the film's levels against the substrate's, from where a common vacuum level puts them."}, "search": ["the learned potential PET-MAD, with D3's dispersion, relaxed 32 placings, and has a work of separation of 0.86 J/m² for this one", "YF₃ ends, before relaxing and in one cell of its face, in F₂, Y₂F₂ at 1.3 Å, F₂ at 2.6 Å", "YMg ends, before relaxing and in one cell of its face, in YMg, YMg at 2.7 Å"], "other_endings": [], "bonding": "shortest distance across 2.04 Å (Mg–F, the film's atom first); contacts within 1.17 times their covalent radii and 0.7 Å of both atoms' shortest: Mg–F 2.4 per nm² at 2.04–2.07 Å, Y–F 4.8 per nm² at 2.25–2.47 Å, Mg–Y 1.2 per nm² at 3.78 Å", "structure": {"cell_A": [[4.34, 6.37, 0.0], [-8.679, 6.37, 0.0], [0.0, 0.0, 46.08]], "symbols": "F F Y Y F F F F F F Y Y F F F F F F Y Y F F F F F F Y Y F F F F F F Y Y F F F F F F Y Y F F F F F F Y Y F F F F F F Y Y F F F F F F Y Y F F F F F F Y Y F F F F F F Y Y F F F F F F Y Y F F F F F F Y Y F F F F F F Y Y F F F F F F Y Y F F F F F F Y Y F F F F F F Y Y F F F F F F Y Y F F F F Y Mg Y Mg Y Mg Y Mg Y Mg Y Mg Y Mg Y Mg Y Mg Y Mg Y Mg Y Mg Y Mg Y Mg Y Mg Y Mg Y Mg Y Mg Y Mg Y Mg", "substrate_atoms": 144, "positions_from_the_learned_potential_A": [[-1.57, 10.56, 6.8], [-0.6, 7.38, 6.8], [-4.68, 5.56, 8.07], [-1.83, 8.74, 8.07], [-3.89, 9.69, 8.03], [-2.61, 6.5, 8.03], [-0.55, 7.42, 9.39], [-1.62, 10.61, 9.39], [-3.82, 11.7, 10.22], [-2.69, 8.51, 10.22], [-4.07, 7.21, 11.51], [-2.45, 10.39, 11.51], [-0.37, 9.42, 11.52], [-6.14, 6.23, 11.52], [-2.68, 8.5, 12.8], [-3.83, 11.68, 12.8], [-1.66, 10.61, 13.66], [-0.51, 7.43, 13.66], [-4.61, 5.54, 14.94], [-1.9, 8.72, 14.94], [-3.97, 9.69, 14.94], [-2.54, 6.5, 14.94], [-0.51, 7.43, 16.22], [-1.66, 10.61, 16.22], [-3.83, 11.68, 17.08], [-2.68, 8.5, 17.08], [-4.07, 7.2, 18.36], [-2.44, 10.39, 18.36], [-0.37, 9.42, 18.36], [-6.14, 6.24, 18.36], [-2.68, 8.5, 19.64], [-3.83, 11.68, 19.64], [-1.66, 10.61, 20.5], [-0.51, 7.43, 20.5], [-4.6, 5.53, 21.73], [-1.91, 8.71, 21.72], [-3.98, 9.69, 21.81], [-2.53, 6.49, 21.8], [-0.53, 7.4, 23.08], [-1.67, 10.62, 23.05], [-3.85, 11.67, 24.0], [-2.68, 8.52, 23.94], [-4.04, 7.23, 25.16], [-2.37, 10.42, 25.13], [-0.36, 9.42, 25.19], [-6.13, 6.31, 25.18], [-2.64, 8.61, 26.48], [-3.6, 11.72, 26.57], [2.77, 4.19, 6.8], [-4.94, 7.38, 6.8], [-4.68, 11.93, 8.07], [-6.17, 8.74, 8.07], [0.45, 3.32, 8.03], [-6.95, 6.5, 8.03], [-4.89, 7.42, 9.39], [2.72, 4.24, 9.39], [0.52, 5.33, 10.22], [-7.03, 8.51, 10.22], [0.27, 0.84, 11.51], [1.89, 4.02, 11.51], [-4.71, 9.42, 11.52], [2.54, 6.23, 11.52], [-7.02, 8.5, 12.8], [0.51, 5.31, 12.8], [2.68, 4.24, 13.66], [-4.85, 7.43, 13.66], [-4.61, 11.91, 14.94], [-6.24, 8.72, 14.94], [0.37, 3.32, 14.94], [-6.88, 6.5, 14.94], [-4.85, 7.43, 16.22], [2.68, 4.24, 16.22], [0.51, 5.31, 17.08], [-7.02, 8.5, 17.08], [0.27, 0.83, 18.36], [1.9, 4.02, 18.36], [-4.71, 9.42, 18.36], [2.54, 6.24, 18.36], [-7.02, 8.5, 19.64], [0.51, 5.31, 19.64], [2.68, 4.24, 20.5], [-4.85, 7.43, 20.5], [-4.6, 11.89, 21.74], [-6.25, 8.71, 21.74], [0.36, 3.3, 21.81], [-6.88, 6.5, 21.83], [-4.84, 7.45, 23.07], [2.68, 4.23, 23.11], [0.51, 5.3, 23.98], [-7.03, 8.52, 23.99], [0.3, 0.83, 25.2], [1.88, 4.02, 25.23], [-4.72, 9.46, 25.37], [2.57, 6.21, 25.37], [-6.88, 8.52, 26.59], [0.37, 5.34, 26.53], [-1.57, 4.19, 6.8], [-0.6, 1.01, 6.8], [-0.34, 5.56, 8.07], [-1.83, 2.38, 8.07], [-3.89, 3.32, 8.03], [1.73, 6.5, 8.03], [-0.55, 1.05, 9.39], [-1.62, 4.24, 9.39], [-3.82, 5.33, 10.22], [-2.69, 2.14, 10.22], [0.27, 7.21, 11.51], [-2.45, 4.02, 11.51], [-0.37, 3.05, 11.52], [-1.8, 6.23, 11.52], [-2.68, 2.13, 12.8], [-3.83, 5.31, 12.8], [-1.66, 4.24, 13.66], [-0.51, 1.06, 13.66], [-0.27, 5.54, 14.94], [-1.9, 2.35, 14.94], [-3.97, 3.32, 14.94], [1.8, 6.5, 14.94], [-0.51, 1.06, 16.22], [-1.66, 4.24, 16.22], [-3.83, 5.31, 17.08], [-2.68, 2.13, 17.08], [0.27, 7.2, 18.36], [-2.44, 4.02, 18.36], [-0.37, 3.05, 18.36], [-1.8, 6.24, 18.36], [-2.68, 2.13, 19.64], [-3.83, 5.31, 19.64], [-1.66, 4.24, 20.5], [-0.51, 1.06, 20.5], [-0.26, 5.51, 21.73], [-1.91, 2.33, 21.74], [-3.97, 3.3, 21.82], [1.81, 6.49, 21.82], [-0.5, 1.03, 23.11], [-1.65, 4.21, 23.1], [-3.81, 5.33, 23.91], [-2.66, 2.08, 23.97], [0.23, 7.19, 25.16], [-2.49, 4.0, 25.18], [-0.38, 3.02, 25.36], [-1.84, 6.24, 25.32], [-2.79, 2.1, 26.51], [-4.01, 5.28, 26.4], [-1.0, 5.43, 39.12], [2.26, 5.43, 39.28], [1.17, 3.84, 36.63], [0.08, 7.03, 36.54], [-1.01, 5.44, 33.93], [2.25, 5.44, 33.93], [1.17, 3.85, 31.28], [0.08, 6.97, 31.26], [-0.8, 5.35, 28.55], [2.4, 5.51, 28.86], [-5.34, 8.61, 39.12], [-2.08, 8.62, 39.28], [-3.17, 7.02, 36.63], [-4.26, 10.21, 36.54], [-5.35, 8.62, 33.93], [-2.09, 8.62, 33.93], [-3.19, 7.01, 31.16], [-4.29, 10.16, 31.26], [-5.54, 8.67, 28.56], [-2.11, 8.51, 28.48], [1.17, 8.61, 39.12], [0.09, 2.25, 39.28], [3.34, 7.02, 36.63], [-2.09, 3.84, 36.54], [1.16, 8.62, 33.93], [0.08, 2.25, 33.93], [3.33, 7.01, 31.4], [-2.05, 3.87, 31.28], [1.2, 8.66, 28.71], [-0.02, 2.13, 28.92], [-3.17, 11.8, 39.12], [-4.25, 5.43, 39.28], [-1.0, 10.21, 36.63], [-6.43, 7.03, 36.54], [-3.18, 11.81, 33.93], [-4.26, 5.44, 33.93], [-1.01, 10.2, 31.18], [-6.43, 7.11, 31.29], [-3.17, 11.8, 28.79], [-4.18, 5.48, 28.45]], "relaxed_positions_A": [[-1.57, 10.56, 6.8], [-0.6, 7.38, 6.8], [-4.68, 5.56, 8.07], [-1.83, 8.74, 8.07], [-3.89, 9.69, 8.03], [-2.61, 6.5, 8.03], [-0.55, 7.42, 9.39], [-1.62, 10.61, 9.39], [-3.82, 11.7, 10.22], [-2.69, 8.51, 10.22], [-4.07, 7.21, 11.51], [-2.45, 10.39, 11.51], [-0.37, 9.42, 11.52], [-6.14, 6.23, 11.52], [-2.68, 8.5, 12.8], [-3.83, 11.68, 12.8], [-1.66, 10.61, 13.66], [-0.51, 7.43, 13.66], [-4.61, 5.54, 14.94], [-1.9, 8.72, 14.94], [-3.97, 9.69, 14.94], [-2.54, 6.5, 14.94], [-0.51, 7.43, 16.22], [-1.66, 10.61, 16.22], [-3.83, 11.68, 17.08], [-2.68, 8.5, 17.08], [-4.07, 7.2, 18.36], [-2.44, 10.39, 18.36], [-0.37, 9.42, 18.36], [-6.14, 6.24, 18.36], [-2.68, 8.5, 19.64], [-3.83, 11.68, 19.64], [-1.66, 10.61, 20.5], [-0.51, 7.43, 20.5], [-4.61, 5.55, 21.76], [-1.89, 8.72, 21.76], [-3.96, 9.7, 21.77], [-2.54, 6.51, 21.76], [-0.55, 7.41, 23.07], [-1.66, 10.64, 23.02], [-3.84, 11.66, 23.96], [-2.7, 8.55, 23.9], [-4.04, 7.22, 25.18], [-2.34, 10.43, 25.14], [-0.37, 9.41, 25.1], [-6.11, 6.3, 25.09], [-2.7, 8.67, 26.45], [-3.54, 11.74, 26.54], [2.77, 4.19, 6.8], [-4.94, 7.38, 6.8], [-4.68, 11.93, 8.07], [-6.17, 8.74, 8.07], [0.45, 3.32, 8.03], [-6.95, 6.5, 8.03], [-4.89, 7.42, 9.39], [2.72, 4.24, 9.39], [0.52, 5.33, 10.22], [-7.03, 8.51, 10.22], [0.27, 0.84, 11.51], [1.89, 4.02, 11.51], [-4.71, 9.42, 11.52], [2.54, 6.23, 11.52], [-7.02, 8.5, 12.8], [0.51, 5.31, 12.8], [2.68, 4.24, 13.66], [-4.85, 7.43, 13.66], [-4.61, 11.91, 14.94], [-6.24, 8.72, 14.94], [0.37, 3.32, 14.94], [-6.88, 6.5, 14.94], [-4.85, 7.43, 16.22], [2.68, 4.24, 16.22], [0.51, 5.31, 17.08], [-7.02, 8.5, 17.08], [0.27, 0.83, 18.36], [1.9, 4.02, 18.36], [-4.71, 9.42, 18.36], [2.54, 6.24, 18.36], [-7.02, 8.5, 19.64], [0.51, 5.31, 19.64], [2.68, 4.24, 20.5], [-4.85, 7.43, 20.5], [-4.62, 11.9, 21.79], [-6.24, 8.73, 21.79], [0.37, 3.31, 21.78], [-6.89, 6.52, 21.8], [-4.84, 7.46, 23.04], [2.69, 4.23, 23.09], [0.52, 5.31, 23.93], [-7.04, 8.51, 23.96], [0.29, 0.81, 25.21], [1.84, 4.0, 25.29], [-4.78, 9.42, 25.31], [2.55, 6.19, 25.3], [-6.93, 8.42, 26.57], [0.21, 5.24, 26.41], [-1.57, 4.19, 6.8], [-0.6, 1.01, 6.8], [-0.34, 5.56, 8.07], [-1.83, 2.38, 8.07], [-3.89, 3.32, 8.03], [1.73, 6.5, 8.03], [-0.55, 1.05, 9.39], [-1.62, 4.24, 9.39], [-3.82, 5.33, 10.22], [-2.69, 2.14, 10.22], [0.27, 7.21, 11.51], [-2.45, 4.02, 11.51], [-0.37, 3.05, 11.52], [-1.8, 6.23, 11.52], [-2.68, 2.13, 12.8], [-3.83, 5.31, 12.8], [-1.66, 4.24, 13.66], [-0.51, 1.06, 13.66], [-0.27, 5.54, 14.94], [-1.9, 2.35, 14.94], [-3.97, 3.32, 14.94], [1.8, 6.5, 14.94], [-0.51, 1.06, 16.22], [-1.66, 4.24, 16.22], [-3.83, 5.31, 17.08], [-2.68, 2.13, 17.08], [0.27, 7.2, 18.36], [-2.44, 4.02, 18.36], [-0.37, 3.05, 18.36], [-1.8, 6.24, 18.36], [-2.68, 2.13, 19.64], [-3.83, 5.31, 19.64], [-1.66, 4.24, 20.5], [-0.51, 1.06, 20.5], [-0.27, 5.53, 21.78], [-1.89, 2.35, 21.78], [-3.97, 3.32, 21.78], [1.8, 6.5, 21.78], [-0.51, 1.03, 23.08], [-1.64, 4.23, 23.07], [-3.81, 5.33, 23.87], [-2.67, 2.09, 23.91], [0.24, 7.18, 25.22], [-2.46, 4.0, 25.2], [-0.38, 2.97, 25.24], [-1.88, 6.27, 25.25], [-2.76, 2.13, 26.42], [-4.0, 5.26, 26.34], [-0.99, 5.43, 39.14], [2.27, 5.44, 39.3], [1.17, 3.84, 36.65], [0.09, 7.03, 36.56], [-1.0, 5.44, 33.94], [2.25, 5.44, 33.94], [1.18, 3.86, 31.29], [0.06, 7.01, 31.28], [-0.81, 5.44, 28.51], [2.37, 5.45, 28.74], [-5.33, 8.62, 39.14], [-2.07, 8.62, 39.3], [-3.17, 7.03, 36.65], [-4.25, 10.22, 36.56], [-5.34, 8.63, 33.94], [-2.09, 8.63, 33.94], [-3.21, 7.04, 31.11], [-4.31, 10.21, 31.29], [-5.53, 8.69, 28.59], [-2.05, 8.51, 28.38], [1.18, 8.62, 39.14], [0.1, 2.25, 39.3], [3.34, 7.03, 36.65], [-2.08, 3.85, 36.56], [1.17, 8.63, 33.94], [0.08, 2.26, 33.94], [3.33, 7.04, 31.33], [-2.07, 3.9, 31.26], [1.17, 8.64, 28.64], [-0.03, 2.26, 28.79], [-3.16, 11.8, 39.14], [-4.24, 5.44, 39.3], [-1.0, 10.21, 36.65], [-6.42, 7.03, 36.56], [-3.17, 11.81, 33.94], [-4.26, 5.44, 33.94], [-1.03, 10.22, 31.13], [-6.44, 7.08, 31.31], [-3.2, 11.81, 28.76], [-4.21, 5.45, 28.39]], "largest_force_eV_per_A": 0.052}, "run_times": ["structure search with the learned potential PET-MAD and D3 (184 atoms): 324 s on 16 vCPUs (AMD EPYC).", "r²SCAN+rVV10 potentials and edges of a bulk crystal in our DFT code (16 atoms): 5 s on 16 vCPUs (AMD EPYC).", "HSE06 band edges of a bulk crystal in our DFT code (16 atoms): 9 s on 16 vCPUs (Intel Xeon).", "r²SCAN+rVV10 relaxation of a slab in our DFT code, 3 runs (40 to 184 atoms): 39 to 644 s each on 16 vCPUs (AMD EPYC, Intel Xeon).", "r²SCAN+rVV10 single point of a slab in our DFT code, 3 runs (40 to 184 atoms): 30 to 447 s each on 16 vCPUs (AMD EPYC, Intel Xeon)."]}